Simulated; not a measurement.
{"material": "R-3m Sb₂Te₃(0001) on P2₁/m ZrSe₃(001)", "family": "junctions of semiconductors and insulators", "design": {"substrate": "ZrSe3", "film": "Sb2Te3", "fit": 1}, "method": "One abrupt interface between two stoichiometric slabs in vacuum, at 0 K, with the film strained to the substrate. Indices are on the axes of each space group's standard setting. Each crystal was relaxed beforehand in r²SCAN+rVV10 in VASP. The learned potential PET-MAD ranked its faces and endings, and with D3 chose the arrangement, and but for magnetic metals and some other magnets set the film's thinning and inner displacements and each slab's far face, which DFT holds as they are. r²SCAN+rVV10 in our DFT code (PAW, 480 eV, dipole correction) relaxed up to 6 Å on each side of the interface, and the same atoms of each slab alone, for up to three pairs of endings. The values are those of the pair with the highest work of separation less the cost of its two cuts, which is the potential's less what the bare slabs gain in DFT. Band edges are those of the unstrained bulk crystals in HSE06, plus any spin–orbit shift, lined up by the atoms' potentials in each slab's middle, and followed to the interface along any field there. The spin–orbit shifts of Sb₂Te₃ are HSE06's own, on that build. They're how far the whole zone's edges move, against the mean potential, when the coupling is turned on. The spin–orbit shifts of ZrSe₃ are from r²SCAN in VASP.", "check_against_measurements": {"summary": "The valence offsets were compared with published measurements on 103 pairs, whatever face was measured, and the conduction offsets on 40, many of them derived from measured gaps. They were 0.91 and 0.93 eV off (root mean square). Half of the valence offsets were within 0.38 eV, but 19 missed by over 1 eV, and the worst by 3.9 eV. Sorted afterwards, those with a face that is said to be made neutral by a partly filled plane, or with a warning of a field, did no better than predicting no change, and those with a gap of over 6 eV were about 1.2 eV off. The work and the dipole are unchecked. About a fifth of the library was added after this comparison: most of its magnets, ordered alloys and semimetals, every crystal of over 24 atoms, and those with Pr, Nd or a noble gas.", "properties": {"valence offset": {"bar": "missed, with a mean error in a change of 0.92 eV, against a bar of 0.35 and 1.76 for predicting no change", "least_change_taken_as_resolved": "0.95 eV"}, "conduction offset": {"bar": "missed, with a mean error in a change of 0.70 eV, against a bar of 0.35 and 1.42 for predicting no change", "least_change_taken_as_resolved": "0.95 eV"}}}, "known_limit": "Our DFT code often warns that a k-mesh, which is shifted off Γ, lacks the crystal's symmetry. For 107 bulk crystals with that warning, the HSE06 gaps were within 0.1 eV of VASP's. Its effect on the slabs is untested.", "warnings": ["Nothing tests how far the two crystals would react in time, or whether this interface could be grown. Other faces, endings or oxygen contents can give very different values."], "caution": "Some of these results are doubtful; see the notes after them.", "substrate": {"formula": "ZrSe3", "space_group": "P2_1/m", "lattice_lengths_A": [5.418, 3.761, 9.544], "face": "(001)", "cells_in_the_ending": 1, "outer_planes_before_relaxing": "Se₂, Zr at 1.7 Å, Se at 2.6 Å", "on_the_relaxed_bare_face": "each element's outermost atom lies at a depth of 0.0 Å for Se and 1.6 Å for Zr", "hse06_gap_eV": 0.94, "r2scan_rvv10_gap_without_spin_orbit_coupling_eV": 0.56, "spin_orbit_coupling_included": true, "bare_ionisation_energy_eV": 5.7, "bare_electron_affinity_eV": 4.75}, "film": {"formula": "Sb2Te3", "space_group": "R-3m", "lattice_lengths_A": [4.282, 4.282, 31.137], "face": "(0001)", "cells_in_the_ending": 1, "outer_planes_before_relaxing": "Te, Sb at 1.7 Å", "on_the_relaxed_bare_face": "each element's outermost atom lies at a depth of 0.0 Å for Te and 1.7 Å for Sb", "note": "The lattice lengths are the unstrained crystal's, and the bare levels the strained film's.", "hse06_gap_eV": null, "r2scan_rvv10_gap_without_spin_orbit_coupling_eV": 0.32, "spin_orbit_coupling_included": true, "bare_ionisation_energy_eV": null, "bare_electron_affinity_eV": null}, "fit": "5 cells of Sb₂Te₃(0001) on 4 of ZrSe₃(001), with [10-10] along [010], in 81.5 Å² and 171 atoms; the film is strained by +1.4% and +1.2% in the plane and −1.6% along its normal", "values": {"valence_offset_eV": null, "conduction_offset_eV": null, "work_of_separation_J_per_m2": 0.3, "shortest_distance_across_A": 3.81, "interface_dipole_eV": -0.09, "alignment": null}, "standard_errors": {"valence_offset_eV": null, "conduction_offset_eV": null, "interface_dipole_eV": 0.2}, "definitions": {"valence_offset_eV": "The film's valence edge less the substrate's.", "conduction_offset_eV": "The film's conduction edge less the substrate's.", "work_of_separation_J_per_m2": "The energy to part the interface into two relaxed slabs, with the film still strained.", "shortest_distance_across_A": "The shortest distance between an atom of the substrate and one of the film.", "interface_dipole_eV": "How far joining raises the film's levels against the substrate's, from where a common vacuum level puts them.", "standard_errors": "Rough allowances for tied endings, a field in a slab, charge in r²SCAN's bands or a semimetal's gap on the k-mesh. They aren't statistical, and leave out the method's own error."}, "search": ["the learned potential PET-MAD, with D3's dispersion, relaxed 32 placings, and has a work of separation of 0.30 J/m² for this one", "ZrSe₃ ends, before relaxing and in one cell of its face, in Se₂, Zr at 1.7 Å, Se at 2.6 Å", "Sb₂Te₃ ends, before relaxing and in one cell of its face, in Te, Sb at 1.7 Å"], "other_endings": [], "bonding": "shortest distance across 3.81 Å (Te–Se, the film's atom first); contacts within 1.17 times their covalent radii and 0.7 Å of both atoms' shortest: none", "structure": {"cell_A": [[-7.522, 0.0, 0.0], [-3.761, -10.835, 0.0], [0.0, 0.0, 69.12]], "symbols": "Se Se Zr Se Se Zr Se Se Se Se Zr Se Se Zr Se Se Se Se Zr Se Se Zr Se Se Se Se Zr Se Se Zr Se Se Se Se Zr Se Se Zr Se Se Se Se Zr Se Se Zr Se Se Se Se Zr Se Se Zr Se Se Se Se Zr Se Se Zr Se Se Se Se Zr Se Se Zr Se Se Se Se Zr Se Se Zr Se Se Se Se Zr Se Se Zr Se Se Se Se Zr Se Se Zr Se Se Te Sb Te Sb Te Te Sb Te Sb Te Te Sb Te Sb Te Te Sb Te Sb Te Te Sb Te Sb Te Te Sb Te Sb Te Te Sb Te Sb Te Te Sb Te Sb Te Te Sb Te Sb Te Te Sb Te Sb Te Te Sb Te Sb Te Te Sb Te Sb Te Te Sb Te Sb Te Te Sb Te Sb Te Te Sb Te Sb Te", "substrate_atoms": 96, "positions_from_the_learned_potential_A": [[-6.58, -0.19, 6.5], [-6.59, -3.26, 6.53], [-4.7, -4.44, 8.15], [-4.7, -1.73, 9.13], [-6.58, -4.44, 10.13], [-6.58, -1.73, 11.11], [-4.7, -2.93, 12.72], [-4.7, -0.57, 12.78], [-6.58, -4.36, 15.96], [-6.58, -2.01, 16.01], [-4.7, -3.21, 17.62], [-4.7, -0.49, 18.59], [-6.58, -3.21, 19.61], [-6.58, -0.5, 20.58], [-4.7, -1.69, 22.18], [-4.7, -4.76, 22.24], [-6.58, -3.13, 25.42], [-6.58, -0.77, 25.48], [-4.7, -1.97, 27.08], [-4.7, -4.68, 28.06], [-6.58, -1.98, 29.07], [-6.58, -4.68, 30.03], [-4.68, -0.44, 31.67], [-4.7, -3.51, 31.68], [-2.82, -0.19, 6.5], [-2.83, -3.26, 6.53], [-8.47, -4.44, 8.15], [-0.94, -1.73, 9.13], [-2.82, -4.44, 10.13], [-2.82, -1.73, 11.11], [-8.46, -2.93, 12.72], [-0.94, -0.57, 12.78], [-2.82, -4.36, 15.96], [-2.82, -2.01, 16.01], [-8.46, -3.21, 17.62], [-0.94, -0.49, 18.59], [-2.82, -3.21, 19.61], [-2.82, -0.5, 20.58], [-0.94, -1.69, 22.18], [-8.46, -4.76, 22.24], [-2.82, -3.13, 25.42], [-2.82, -0.77, 25.48], [-0.94, -1.97, 27.08], [-8.46, -4.68, 28.06], [-2.82, -1.97, 29.07], [-2.82, -4.68, 30.04], [-0.95, -0.45, 31.66], [-8.46, -3.51, 31.68], [-6.58, -5.6, 6.5], [-6.59, -8.68, 6.53], [-4.7, -9.86, 8.15], [-4.7, -7.15, 9.13], [-6.58, -9.86, 10.13], [-6.58, -7.15, 11.11], [-4.7, -8.35, 12.72], [-4.7, -5.99, 12.78], [-6.58, -9.78, 15.96], [-6.58, -7.43, 16.01], [-4.7, -8.62, 17.62], [-4.7, -5.91, 18.59], [-6.58, -8.63, 19.61], [-6.58, -5.91, 20.58], [-4.7, -7.11, 22.18], [-4.7, -10.18, 22.24], [-6.58, -8.55, 25.42], [-6.58, -6.19, 25.48], [-4.7, -7.39, 27.08], [-4.7, -10.1, 28.06], [-6.58, -7.39, 29.07], [-6.58, -10.09, 30.04], [-4.7, -5.86, 31.66], [-4.69, -8.93, 31.69], [-2.82, -5.6, 6.5], [-10.35, -8.68, 6.53], [-8.47, -9.86, 8.15], [-8.46, -7.15, 9.13], [-10.34, -9.86, 10.13], [-2.82, -7.15, 11.11], [-8.46, -8.35, 12.72], [-8.46, -5.99, 12.78], [-10.34, -9.78, 15.96], [-2.82, -7.43, 16.01], [-8.46, -8.62, 17.62], [-8.46, -5.91, 18.59], [-10.34, -8.63, 19.61], [-2.82, -5.91, 20.58], [-8.46, -7.11, 22.18], [-8.46, -10.18, 22.24], [-10.34, -8.55, 25.42], [-2.82, -6.19, 25.48], [-8.46, -7.39, 27.08], [-8.46, -10.1, 28.06], [-2.82, -7.39, 29.07], [-10.34, -10.1, 30.04], [-8.45, -5.86, 31.66], [-8.48, -8.93, 31.68], [-7.84, -2.55, 62.62], [-9.09, -4.71, 60.95], [-2.83, -2.55, 59.0], [-4.08, -4.72, 57.06], [-9.1, -4.72, 55.38], [-2.83, -2.55, 52.42], [-7.85, -2.55, 50.74], [-9.1, -4.72, 48.79], [-2.83, -2.55, 46.85], [-4.09, -4.72, 45.17], [-9.1, -4.72, 42.21], [-2.83, -2.55, 40.53], [-7.85, -2.55, 38.6], [-9.1, -4.72, 36.63], [-2.83, -2.53, 34.96], [-4.08, -4.72, 62.62], [-5.33, -6.88, 60.95], [-6.59, -4.72, 59.0], [-7.85, -6.88, 57.06], [-5.34, -6.88, 55.38], [-6.59, -4.72, 52.42], [-4.09, -4.71, 50.74], [-5.34, -6.88, 48.79], [-6.59, -4.72, 46.85], [-7.85, -6.88, 45.17], [-5.34, -6.88, 42.21], [-6.59, -4.71, 40.53], [-4.09, -4.72, 38.6], [-5.33, -6.89, 36.65], [-6.59, -4.72, 34.99], [-4.08, -9.05, 62.62], [-1.57, -0.38, 60.95], [-6.59, -9.05, 59.0], [-4.08, -0.38, 57.06], [-1.58, -0.38, 55.38], [-6.59, -9.05, 52.42], [-4.09, -9.05, 50.74], [-1.58, -0.38, 48.79], [-6.59, -9.05, 46.85], [-4.09, -0.38, 45.17], [-1.58, -0.38, 42.21], [-6.59, -9.05, 40.53], [-4.09, -9.05, 38.61], [-1.57, -0.38, 36.65], [-6.61, -9.05, 34.99], [-7.84, -6.89, 62.62], [-9.09, -9.05, 60.95], [-2.83, -6.88, 59.0], [-4.08, -9.05, 57.06], [-9.1, -9.05, 55.38], [-2.83, -6.88, 52.42], [-7.85, -6.88, 50.74], [-9.1, -9.05, 48.79], [-2.83, -6.88, 46.85], [-4.09, -9.05, 45.17], [-9.1, -9.05, 42.21], [-2.83, -6.88, 40.53], [-7.85, -6.88, 38.6], [-9.1, -9.05, 36.65], [-2.84, -6.9, 34.97], [-4.08, -0.38, 62.62], [-5.33, -2.54, 60.95], [-6.59, -0.38, 59.0], [-7.85, -2.55, 57.06], [-5.34, -2.55, 55.38], [-6.59, -0.38, 52.42], [-4.09, -0.38, 50.74], [-5.34, -2.55, 48.79], [-6.59, -0.38, 46.85], [-7.85, -2.55, 45.17], [-5.34, -2.55, 42.21], [-6.59, -0.38, 40.53], [-4.09, -0.38, 38.61], [-5.32, -2.55, 36.65], [-6.6, -0.38, 34.99]], "relaxed_positions_A": [[-6.58, -0.19, 6.5], [-6.59, -3.26, 6.53], [-4.7, -4.44, 8.15], [-4.7, -1.73, 9.13], [-6.58, -4.44, 10.13], [-6.58, -1.73, 11.11], [-4.7, -2.93, 12.72], [-4.7, -0.57, 12.78], [-6.58, -4.36, 15.96], [-6.58, -2.01, 16.01], [-4.7, -3.21, 17.62], [-4.7, -0.49, 18.59], [-6.58, -3.21, 19.61], [-6.58, -0.5, 20.58], [-4.7, -1.69, 22.18], [-4.7, -4.76, 22.24], [-6.58, -3.13, 25.42], [-6.58, -0.77, 25.48], [-4.7, -1.97, 27.08], [-4.7, -4.68, 28.05], [-6.58, -1.97, 29.07], [-6.58, -4.68, 30.03], [-4.69, -0.44, 31.67], [-4.71, -3.51, 31.67], [-2.82, -0.19, 6.5], [-2.83, -3.26, 6.53], [-8.47, -4.44, 8.15], [-0.94, -1.73, 9.13], [-2.82, -4.44, 10.13], [-2.82, -1.73, 11.11], [-8.46, -2.93, 12.72], [-0.94, -0.57, 12.78], [-2.82, -4.36, 15.96], [-2.82, -2.01, 16.01], [-8.46, -3.21, 17.62], [-0.94, -0.49, 18.59], [-2.82, -3.21, 19.61], [-2.82, -0.5, 20.58], [-0.94, -1.69, 22.18], [-8.46, -4.76, 22.24], [-2.82, -3.13, 25.42], [-2.82, -0.77, 25.48], [-0.94, -1.97, 27.08], [-8.47, -4.68, 28.05], [-2.82, -1.97, 29.07], [-2.82, -4.68, 30.04], [-0.95, -0.44, 31.66], [-8.45, -3.51, 31.68], [-6.58, -5.6, 6.5], [-6.59, -8.68, 6.53], [-4.7, -9.86, 8.15], [-4.7, -7.15, 9.13], [-6.58, -9.86, 10.13], [-6.58, -7.15, 11.11], [-4.7, -8.35, 12.72], [-4.7, -5.99, 12.78], [-6.58, -9.78, 15.96], [-6.58, -7.43, 16.01], [-4.7, -8.62, 17.62], [-4.7, -5.91, 18.59], [-6.58, -8.63, 19.61], [-6.58, -5.91, 20.58], [-4.7, -7.11, 22.18], [-4.7, -10.18, 22.24], [-6.58, -8.55, 25.42], [-6.58, -6.19, 25.48], [-4.7, -7.39, 27.08], [-4.7, -10.1, 28.05], [-6.58, -7.39, 29.07], [-6.58, -10.09, 30.04], [-4.71, -5.86, 31.67], [-4.69, -8.93, 31.68], [-2.82, -5.6, 6.5], [-10.35, -8.68, 6.53], [-8.47, -9.86, 8.15], [-8.46, -7.15, 9.13], [-10.34, -9.86, 10.13], [-2.82, -7.15, 11.11], [-8.46, -8.35, 12.72], [-8.46, -5.99, 12.78], [-10.34, -9.78, 15.96], [-2.82, -7.43, 16.01], [-8.46, -8.62, 17.62], [-8.46, -5.91, 18.59], [-10.34, -8.63, 19.61], [-2.82, -5.91, 20.58], [-8.46, -7.11, 22.18], [-8.46, -10.18, 22.24], [-10.34, -8.55, 25.42], [-2.82, -6.19, 25.48], [-8.46, -7.39, 27.08], [-8.46, -10.1, 28.05], [-2.82, -7.39, 29.07], [-10.34, -10.11, 30.04], [-8.46, -5.86, 31.67], [-8.47, -8.93, 31.67], [-7.85, -2.55, 62.65], [-9.11, -4.71, 60.98], [-2.84, -2.55, 59.03], [-4.1, -4.71, 57.09], [-9.11, -4.71, 55.41], [-2.85, -2.55, 52.45], [-7.86, -2.55, 50.77], [-9.11, -4.72, 48.82], [-2.85, -2.55, 46.88], [-4.1, -4.71, 45.2], [-9.11, -4.72, 42.24], [-2.85, -2.55, 40.56], [-7.85, -2.56, 38.6], [-9.1, -4.71, 36.63], [-2.83, -2.53, 34.97], [-4.09, -4.72, 62.65], [-5.35, -6.88, 60.98], [-6.6, -4.71, 59.03], [-7.86, -6.88, 57.09], [-5.35, -6.88, 55.41], [-6.61, -4.72, 52.45], [-4.1, -4.71, 50.77], [-5.35, -6.88, 48.82], [-6.61, -4.71, 46.88], [-7.86, -6.88, 45.2], [-5.35, -6.88, 42.24], [-6.61, -4.71, 40.56], [-4.09, -4.72, 38.6], [-5.33, -6.88, 36.64], [-6.58, -4.72, 34.99], [-4.09, -9.05, 62.65], [-1.59, -0.38, 60.98], [-6.6, -9.05, 59.03], [-4.1, -0.38, 57.09], [-1.59, -0.38, 55.41], [-6.61, -9.05, 52.45], [-4.1, -9.05, 50.77], [-1.59, -0.38, 48.82], [-6.61, -9.05, 46.88], [-4.1, -0.38, 45.2], [-1.59, -0.38, 42.24], [-6.61, -9.05, 40.56], [-4.09, -9.05, 38.61], [-1.58, -0.38, 36.65], [-6.6, -9.05, 34.99], [-7.85, -6.88, 62.65], [-9.11, -9.04, 60.98], [-2.84, -6.88, 59.03], [-4.1, -9.05, 57.09], [-9.11, -9.05, 55.41], [-2.85, -6.88, 52.45], [-7.86, -6.88, 50.77], [-9.11, -9.05, 48.82], [-2.85, -6.88, 46.88], [-4.1, -9.05, 45.2], [-9.11, -9.05, 42.24], [-2.85, -6.88, 40.56], [-7.85, -6.88, 38.6], [-9.1, -9.05, 36.65], [-2.83, -6.9, 34.96], [-4.09, -0.38, 62.65], [-5.35, -2.54, 60.98], [-6.6, -0.38, 59.03], [-7.86, -2.55, 57.09], [-5.35, -2.55, 55.41], [-6.61, -0.38, 52.45], [-4.1, -0.38, 50.77], [-5.35, -2.55, 48.82], [-6.61, -0.38, 46.88], [-7.86, -2.55, 45.2], [-5.35, -2.55, 42.24], [-6.61, -0.38, 40.56], [-4.09, -0.38, 38.61], [-5.33, -2.55, 36.64], [-6.6, -0.38, 34.99]], "largest_force_eV_per_A": 0.009}, "notes_on_the_results": {"warnings": ["Over the whole zone, and with spin–orbit coupling, HSE06 leaves Sb₂Te₃ next to no gap, so it has no band edges to line up."], "why_null": "Values of hse06_gap_eV, bare_ionisation_energy_eV, bare_electron_affinity_eV, valence_offset_eV, conduction_offset_eV and alignment that aren't known to be sound are left out."}, "run_times": ["structure search with the learned potential PET-MAD and D3 (171 atoms): 184 s on 16 vCPUs (AMD EPYC).", "r²SCAN+rVV10 potentials and edges of a bulk crystal in our DFT code, 2 runs (5 to 8 atoms): 5 to 10 s each on 16 vCPUs (AMD EPYC).", "HSE06 band edges of a bulk crystal in our DFT code, 2 runs (5 to 8 atoms): 9 to 10 s each on 16 vCPUs (AMD EPYC).", "r²SCAN+rVV10 relaxation of a slab in our DFT code, 3 runs (75 to 171 atoms): 44 to 490 s each on 16 vCPUs (Intel Xeon).", "r²SCAN+rVV10 single point of a slab in our DFT code, 3 runs (75 to 171 atoms): 70 to 590 s each on 16 vCPUs (AMD EPYC, Intel Xeon).", "HSE06 band edges of ZrSe₃, at listed points and over the zone, in our DFT code (8 atoms): 13 s on 16 vCPUs (AMD EPYC).", "HSE06 band edges of Sb₂Te₃, at listed points and over the zone, in our DFT code (5 atoms): 10 s on 16 vCPUs (AMD EPYC).", "HSE06 band edges of Sb₂Te₃ over the zone, without and with spin–orbit coupling, each started from r²SCAN, in our DFT code (5 atoms): 398 s on 16 vCPUs (Intel Xeon)."]}